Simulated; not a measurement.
{"material": "I-42d CdSnP₂(110) on F-43m GaAs(110)", "family": "junctions of semiconductors and insulators", "design": {"substrate": "GaAs", "film": "CdSnP2", "fit": 1}, "method": "One abrupt interface between two stoichiometric slabs in vacuum, at 0 K, with the film strained to the substrate. Indices are on the axes of each space group's standard setting. Each crystal was relaxed beforehand in r²SCAN+rVV10 in VASP. The learned potential PET-MAD ranked its faces and endings, and with D3 chose the arrangement, and but for magnetic metals and some other magnets set the film's thinning and inner displacements and each slab's far face, which DFT holds as they are. r²SCAN+rVV10 in our DFT code (PAW, 480 eV, dipole correction) relaxed up to 6 Å on each side of the interface, and the same atoms of each slab alone, for up to three pairs of endings. The values are those of the pair with the highest work of separation less the cost of its two cuts, which is the potential's less what the bare slabs gain in DFT. Band edges are those of the unstrained bulk crystals in HSE06, plus any spin–orbit shift from r²SCAN in VASP, lined up by the atoms' potentials in each slab's middle, and followed to the interface along any field there.", "check_against_measurements": {"summary": "The valence offsets were compared with published measurements on 103 pairs, whatever face was measured, and the conduction offsets on 40, many of them derived from measured gaps. They were 0.91 and 0.93 eV off (root mean square). Half of the valence offsets were within 0.38 eV, but 19 missed by over 1 eV, and the worst by 3.9 eV. Sorted afterwards, those with a face that is said to be made neutral by a partly filled plane, or with a warning of a field, did no better than predicting no change, and those with a gap of over 6 eV were about 1.2 eV off. The work and the dipole are unchecked. About a fifth of the library was added after this comparison: most of its magnets, ordered alloys and semimetals, every crystal of over 24 atoms, and those with Pr, Nd or a noble gas.", "properties": {"valence offset": {"bar": "missed, with a mean error in a change of 0.92 eV, against a bar of 0.35 and 1.76 for predicting no change", "least_change_taken_as_resolved": "0.95 eV"}, "conduction offset": {"bar": "missed, with a mean error in a change of 0.70 eV, against a bar of 0.35 and 1.42 for predicting no change", "least_change_taken_as_resolved": "0.95 eV"}}}, "known_limit": "Our DFT code often warns that a k-mesh, which is shifted off Γ, lacks the crystal's symmetry. For 107 bulk crystals with that warning, the HSE06 gaps were within 0.1 eV of VASP's. Its effect on the slabs is untested.", "warnings": ["Nothing tests how far the two crystals would react in time, or whether this interface could be grown. Other faces, endings or oxygen contents can give very different values."], "substrate": {"formula": "GaAs", "space_group": "F-43m", "lattice_lengths_A": [5.65, 5.65, 5.65], "face": "(110)", "cells_in_the_ending": 1, "outer_planes_before_relaxing": "GaAs, GaAs at 2.0 Å", "on_the_relaxed_bare_face": "each element's outermost atom lies at a depth of 0.0 Å for As and 0.7 Å for Ga", "hse06_gap_eV": 1.31, "r2scan_rvv10_gap_without_spin_orbit_coupling_eV": 1.02, "spin_orbit_coupling_included": true, "bare_ionisation_energy_eV": 5.17, "bare_electron_affinity_eV": 3.87}, "film": {"formula": "CdSnP2", "space_group": "I-42d", "lattice_lengths_A": [5.911, 5.911, 11.564], "face": "(110)", "cells_in_the_ending": 1, "outer_planes_before_relaxing": "CdSnP₂, CdSnP₂ at 2.1 Å", "on_the_relaxed_bare_face": "each element's outermost atom lies at a depth of 0.0 Å for P, 0.9 Å for Sn and 0.9 Å for Cd", "note": "The lattice lengths are the unstrained crystal's, and the bare levels the strained film's.", "hse06_gap_eV": 1.2, "r2scan_rvv10_gap_without_spin_orbit_coupling_eV": 0.82, "spin_orbit_coupling_included": true, "bare_ionisation_energy_eV": 5.52, "bare_electron_affinity_eV": 4.32}, "fit": "1 cell of CdSnP₂(110) on 2 of GaAs(110), with [1-11] along [1-1-2], in 45.1 Å² and 92 atoms; the film is strained by −2.3% and −4.4% in the plane and +2.6% along its normal", "values": {"valence_offset_eV": -0.35, "conduction_offset_eV": -0.46, "work_of_separation_J_per_m2": 1.67, "shortest_distance_across_A": 2.32, "interface_dipole_eV": -0.0, "alignment": "staggered (type II), with the lower conduction edge in CdSnP₂ and the higher valence edge in GaAs"}, "standard_errors": {}, "definitions": {"valence_offset_eV": "The film's valence edge less the substrate's.", "conduction_offset_eV": "The film's conduction edge less the substrate's.", "work_of_separation_J_per_m2": "The energy to part the interface into two relaxed slabs, with the film still strained.", "shortest_distance_across_A": "The shortest distance between an atom of the substrate and one of the film.", "interface_dipole_eV": "How far joining raises the film's levels against the substrate's, from where a common vacuum level puts them."}, "search": ["the learned potential PET-MAD, with D3's dispersion, relaxed 32 placings, and has a work of separation of 1.63 J/m² for this one", "GaAs ends, before relaxing and in one cell of its face, in GaAs, GaAs at 2.0 Å", "CdSnP₂ ends, before relaxing and in one cell of its face, in CdSnP₂, CdSnP₂ at 2.1 Å"], "other_endings": [], "bonding": "shortest distance across 2.32 Å (P–Ga, the film's atom first); contacts within 1.17 times their covalent radii and 0.7 Å of both atoms' shortest: P–Ga 4.4 per nm² at 2.32–2.38 Å, Cd–As 2.2 per nm² at 2.58 Å, Sn–As 2.2 per nm² at 2.62 Å", "structure": {"cell_A": [[3.995, 5.65, 0.0], [-3.995, 5.65, 0.0], [0.0, 0.0, 60.48]], "symbols": "Ga As Ga As Ga As Ga As Ga As Ga As Ga As Ga As Ga As Ga As Ga As Ga As Ga As Ga As Ga As Ga As Ga As Ga As Ga As Ga As Ga As Ga As Ga As Ga As P Cd Sn P P Cd Sn P P Cd Sn P P Cd Sn P P Cd Sn P P Cd Sn P P Cd Sn P P Cd Sn P P Cd Sn P P Cd Sn P P Cd Sn P", "substrate_atoms": 48, "positions_from_the_learned_potential_A": [[-2.0, 8.07, 7.87], [-0.01, 1.23, 7.2], [-0.0, 0.01, 9.35], [1.99, 4.25, 9.45], [-2.0, 8.46, 11.45], [-0.0, 1.39, 11.42], [-3.99, 5.65, 13.43], [2.0, 4.24, 13.43], [2.0, 2.82, 15.43], [-0.0, 1.41, 15.43], [0.0, 0.0, 17.43], [2.0, 4.24, 17.43], [2.0, 2.82, 19.42], [0.0, 1.41, 19.42], [0.0, 0.0, 21.42], [2.0, 4.24, 21.42], [2.0, 2.82, 23.42], [-0.0, 1.41, 23.42], [-3.99, 5.65, 25.41], [2.0, 4.24, 25.4], [2.0, 2.84, 27.39], [0.02, 1.42, 27.4], [3.94, 5.66, 29.4], [2.02, 4.2, 29.38], [1.99, 8.07, 7.87], [-0.01, 6.88, 7.2], [-0.0, 5.66, 9.35], [-2.0, 4.25, 9.45], [2.0, 8.46, 11.45], [-0.0, 7.04, 11.42], [0.0, 5.65, 13.43], [-2.0, 4.24, 13.43], [2.0, 8.47, 15.43], [-0.0, 7.06, 15.43], [-0.0, 5.65, 17.43], [-2.0, 4.24, 17.43], [2.0, 8.47, 19.42], [0.0, 7.06, 19.42], [0.0, 5.65, 21.42], [-2.0, 4.24, 21.42], [2.0, 8.47, 23.42], [0.0, 7.06, 23.42], [0.0, 5.65, 25.43], [-2.0, 4.24, 25.41], [2.01, 8.45, 27.39], [-0.01, 7.06, 27.44], [0.07, 5.6, 29.41], [-2.01, 4.27, 29.36], [0.04, 1.03, 53.28], [2.08, 7.96, 52.41], [-2.07, 7.88, 52.45], [-0.01, 6.62, 52.96], [2.07, 4.0, 50.72], [0.01, 11.26, 50.9], [0.05, 5.45, 50.74], [-2.0, 4.06, 50.62], [0.04, 6.81, 48.62], [-1.98, 8.31, 48.53], [2.0, 8.32, 48.55], [-0.02, 1.17, 48.59], [-2.01, 4.03, 46.47], [0.01, 5.53, 46.43], [0.0, 11.16, 46.43], [2.02, 4.02, 46.4], [0.03, 1.2, 44.33], [2.01, 8.35, 44.29], [-1.99, 8.34, 44.29], [-0.01, 6.86, 44.25], [1.99, 4.03, 42.18], [0.01, 11.18, 42.14], [0.0, 5.51, 42.15], [-1.97, 4.02, 42.11], [0.03, 6.85, 40.04], [-1.99, 8.35, 40.01], [2.0, 8.34, 40.0], [-0.01, 1.21, 39.97], [-2.01, 4.03, 37.9], [0.01, 5.53, 37.85], [0.0, 11.16, 37.86], [2.02, 4.02, 37.83], [0.02, 1.2, 35.76], [2.0, 8.35, 35.73], [-1.99, 8.32, 35.73], [-0.01, 6.84, 35.66], [2.01, 4.03, 33.65], [0.01, 11.22, 33.57], [0.0, 5.47, 33.56], [-2.0, 4.02, 33.55], [0.01, 6.87, 31.43], [-2.03, 8.37, 31.49], [2.06, 8.33, 31.44], [0.01, 1.18, 31.4]], "relaxed_positions_A": [[-2.0, 8.07, 7.87], [-0.01, 1.23, 7.2], [-0.0, 0.01, 9.35], [1.99, 4.25, 9.45], [-2.0, 8.46, 11.45], [-0.0, 1.39, 11.42], [-3.99, 5.65, 13.43], [2.0, 4.24, 13.43], [2.0, 2.82, 15.43], [0.0, 1.41, 15.43], [0.0, 0.0, 17.43], [2.0, 4.24, 17.43], [2.0, 2.82, 19.42], [0.0, 1.41, 19.42], [0.0, 0.0, 21.42], [2.0, 4.24, 21.42], [2.0, 2.82, 23.42], [0.0, 1.41, 23.42], [-3.99, 5.65, 25.41], [2.0, 4.24, 25.4], [2.0, 2.84, 27.39], [0.02, 1.42, 27.4], [3.94, 5.66, 29.4], [2.02, 4.2, 29.38], [1.99, 8.07, 7.87], [-0.01, 6.88, 7.2], [-0.0, 5.66, 9.35], [-2.0, 4.25, 9.45], [2.0, 8.46, 11.45], [-0.0, 7.04, 11.42], [0.0, 5.65, 13.43], [-2.0, 4.24, 13.43], [2.0, 8.47, 15.43], [0.0, 7.06, 15.43], [0.0, 5.65, 17.43], [-2.0, 4.24, 17.43], [2.0, 8.47, 19.42], [0.0, 7.06, 19.42], [0.0, 5.65, 21.42], [-2.0, 4.24, 21.42], [2.0, 8.47, 23.42], [0.0, 7.06, 23.42], [0.0, 5.65, 25.43], [-2.0, 4.24, 25.41], [2.01, 8.45, 27.39], [-0.01, 7.06, 27.44], [0.07, 5.6, 29.41], [-2.01, 4.27, 29.36], [0.04, 1.03, 53.28], [2.08, 7.96, 52.41], [-2.07, 7.88, 52.45], [-0.01, 6.62, 52.96], [2.07, 4.0, 50.72], [0.01, 11.26, 50.9], [0.05, 5.45, 50.74], [-2.0, 4.06, 50.62], [0.04, 6.81, 48.62], [-1.98, 8.31, 48.53], [2.0, 8.32, 48.55], [-0.02, 1.17, 48.59], [-2.01, 4.03, 46.47], [0.01, 5.53, 46.43], [0.0, 11.16, 46.43], [2.02, 4.02, 46.4], [0.03, 1.2, 44.33], [2.01, 8.35, 44.29], [-1.99, 8.34, 44.29], [-0.01, 6.86, 44.25], [1.99, 4.03, 42.18], [0.01, 11.18, 42.14], [0.0, 5.51, 42.15], [-1.97, 4.02, 42.11], [0.03, 6.85, 40.04], [-1.99, 8.35, 40.01], [2.0, 8.34, 40.0], [-0.01, 1.21, 39.97], [-2.01, 4.03, 37.9], [0.01, 5.53, 37.85], [0.0, 11.16, 37.86], [2.02, 4.02, 37.83], [0.02, 1.2, 35.76], [2.0, 8.35, 35.73], [-1.99, 8.32, 35.73], [-0.01, 6.84, 35.66], [2.01, 4.03, 33.65], [0.01, 11.22, 33.57], [0.0, 5.47, 33.56], [-2.0, 4.02, 33.55], [0.01, 6.87, 31.43], [-2.03, 8.37, 31.49], [2.06, 8.33, 31.44], [0.01, 1.18, 31.4]], "largest_force_eV_per_A": 0.075}, "run_times": ["structure search with the learned potential PET-MAD and D3 (92 atoms): 137 s on 16 vCPUs (AMD EPYC).", "r²SCAN+rVV10 potentials and edges of a bulk crystal in our DFT code, 2 runs (2 to 8 atoms): 9 to 12 s each on 16 vCPUs (AMD EPYC, Intel Xeon).", "HSE06 band edges of a bulk crystal in our DFT code, 2 runs (2 to 8 atoms): 9 to 11 s each on 16 vCPUs (AMD EPYC, Intel Xeon).", "r²SCAN+rVV10 relaxation of a slab in our DFT code, 3 runs (44 to 92 atoms): 37 to 117 s each on 16 vCPUs (AMD EPYC, Intel Xeon).", "r²SCAN+rVV10 single point of a slab in our DFT code, 3 runs (44 to 92 atoms): 48 to 114 s each on 16 vCPUs (AMD EPYC, Intel Xeon)."]}